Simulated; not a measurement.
{"series": "added HF, on bare rutile GeO₂(110)", "what_changes": "the coverage", "about": "These values are gathered from the members' own records, and the series may have further members that aren't given here. A pair of members is compared in the methods that have both. The methods disagree on it if two put it in opposite orders, each by more than any stated margin, and it's otherwise too close to tell if one is within that margin. Signs are counted likewise. A percentage is null where the mean size is within the margin. Agreement between methods doesn't show that they're right.", "quantities": [{"quantity": "the mean energy of HF(g) → HF(surface, split or whole), in eV", "methods_and_checks": ["r²SCAN+rVV10, on the lowest structures that a search on learned potentials and DFT's relaxations found. A mean or a change counts from the starting surface. RPBE, rev-vdW-DF2 and HSE06 are single points on the r²SCAN+rVV10 structures and lattice, and of those only rev-vdW-DF2 has dispersion. The cell keeps the untreated lattice, so a modified layer can be strained. Energies have no zero-point, thermal or spin–orbit terms, and none is a barrier. These values haven't been checked against measurements."], "members": [{"member": "0.9 per nm², or 1/6 for each (1×1) cell of the unreconstructed face", "note": "The added atoms lie on the surface, and break none of its back bonds. Still whole: 0 of the 1 HF.", "r²SCAN+rVV10": -1.94, "RPBE": -1.09, "rev-vdW-DF2": -1.6, "HSE06": -1.63}, {"member": "1.9 per nm², or 1/3 for each (1×1) cell of the unreconstructed face", "note": "The added atoms lie on the surface, and break none of its back bonds. Still whole: 0 of the 2 HF.", "r²SCAN+rVV10": -1.94, "RPBE": -1.09, "rev-vdW-DF2": -1.59, "HSE06": -1.64}, {"member": "2.8 per nm², or 1/2 for each (1×1) cell of the unreconstructed face", "note": "The added atoms lie on the surface, and break none of its back bonds. Still whole: 0 of the 3 HF.", "r²SCAN+rVV10": -1.9, "RPBE": -1.06, "rev-vdW-DF2": -1.57, "HSE06": -1.59}, {"member": "3.7 per nm², or 2/3 for each (1×1) cell of the unreconstructed face", "note": "The added atoms lie on the surface, and break none of its back bonds. Still whole: 0 of the 4 HF.", "r²SCAN+rVV10": -1.79, "RPBE": -0.94, "rev-vdW-DF2": -1.46, "HSE06": -1.46}, {"member": "5.6 per nm², or 1 for each (1×1) cell of the unreconstructed face", "note": "The added atoms lie on the surface, and break none of its back bonds. Still whole: 0 of the 6 HF.", "r²SCAN+rVV10": -1.68, "RPBE": -0.82, "rev-vdW-DF2": -1.37, "HSE06": -1.33}, {"member": "8.4 per nm², or 3/2 for each (1×1) cell of the unreconstructed face", "note": "The added atoms lie on the surface, and break none of its back bonds. Still whole: 3 of the 9 HF.", "r²SCAN+rVV10": -1.36, "RPBE": -0.65, "rev-vdW-DF2": -1.11, "HSE06": -1.08}], "agreement": {"margin": 0.03, "all methods": {"on_each_member's_sign": {"agree": 6, "disagree": 0}, "on_each_pair's_order": {"agree": 12, "disagree": 0, "too_close_to_tell": 3}}, "RPBE against r²SCAN+rVV10": {"on_each_member's_sign": {"agree": 6, "disagree": 0}, "on_each_pair's_order": {"agree": 12, "disagree": 0, "too_close_to_tell": 3}, "mean_difference": 0.827, "mean_absolute_difference_as_percent_of_the_mean_size": 46.7, "mean_absolute_difference_in_changes_between_members_as_percent_of_their_mean_size": 20.6}, "rev-vdW-DF2 against r²SCAN+rVV10": {"on_each_member's_sign": {"agree": 6, "disagree": 0}, "on_each_pair's_order": {"agree": 12, "disagree": 0, "too_close_to_tell": 3}, "mean_difference": 0.318, "mean_absolute_difference_as_percent_of_the_mean_size": 18.0, "mean_absolute_difference_in_changes_between_members_as_percent_of_their_mean_size": 15.6}, "HSE06 against r²SCAN+rVV10": {"on_each_member's_sign": {"agree": 6, "disagree": 0}, "on_each_pair's_order": {"agree": 14, "disagree": 0, "too_close_to_tell": 1}, "mean_difference": 0.313, "mean_absolute_difference_as_percent_of_the_mean_size": 17.7, "mean_absolute_difference_in_changes_between_members_as_percent_of_their_mean_size": 11.6}}}, {"quantity": "the rise of the vacuum level over the slab's inside, in eV", "methods_and_checks": ["r²SCAN+rVV10, on the lowest structures that a search on learned potentials and DFT's relaxations found. A mean or a change counts from the starting surface. RPBE, rev-vdW-DF2 and HSE06 are single points on the r²SCAN+rVV10 structures and lattice, and of those only rev-vdW-DF2 has dispersion. The cell keeps the untreated lattice, so a modified layer can be strained. Energies have no zero-point, thermal or spin–orbit terms, and none is a barrier. These values haven't been checked against measurements."], "members": [{"member": "0.9 per nm², or 1/6 for each (1×1) cell of the unreconstructed face", "r²SCAN+rVV10": -0.1, "RPBE": -0.08, "rev-vdW-DF2": -0.09, "HSE06": -0.09}, {"member": "1.9 per nm², or 1/3 for each (1×1) cell of the unreconstructed face", "r²SCAN+rVV10": -0.23, "RPBE": -0.19, "rev-vdW-DF2": -0.21, "HSE06": -0.23}, {"member": "2.8 per nm², or 1/2 for each (1×1) cell of the unreconstructed face", "r²SCAN+rVV10": -0.22, "RPBE": -0.17, "rev-vdW-DF2": -0.2, "HSE06": -0.21}, {"member": "3.7 per nm², or 2/3 for each (1×1) cell of the unreconstructed face", "r²SCAN+rVV10": -0.22, "RPBE": -0.16, "rev-vdW-DF2": -0.19, "HSE06": -0.2}, {"member": "5.6 per nm², or 1 for each (1×1) cell of the unreconstructed face", "r²SCAN+rVV10": -0.21, "RPBE": -0.14, "rev-vdW-DF2": -0.19, "HSE06": -0.18}, {"member": "8.4 per nm², or 3/2 for each (1×1) cell of the unreconstructed face", "r²SCAN+rVV10": -0.03, "RPBE": 0.05, "rev-vdW-DF2": -0.01, "HSE06": 0.01}], "agreement": {"margin": 0.03, "all methods": {"on_each_member's_sign": {"agree": 5, "disagree": 0, "too_close_to_tell": 1}, "on_each_pair's_order": {"agree": 9, "disagree": 0, "too_close_to_tell": 6}}, "RPBE against r²SCAN+rVV10": {"on_each_member's_sign": {"agree": 5, "disagree": 0, "too_close_to_tell": 1}, "on_each_pair's_order": {"agree": 9, "disagree": 0, "too_close_to_tell": 6}, "mean_difference": 0.0533, "mean_absolute_difference_as_percent_of_the_mean_size": 31.7, "mean_absolute_difference_in_changes_between_members_as_percent_of_their_mean_size": 29.2}, "rev-vdW-DF2 against r²SCAN+rVV10": {"on_each_member's_sign": {"agree": 5, "disagree": 0, "too_close_to_tell": 1}, "on_each_pair's_order": {"agree": 9, "disagree": 0, "too_close_to_tell": 6}, "mean_difference": 0.02, "mean_absolute_difference_as_percent_of_the_mean_size": 11.9, "mean_absolute_difference_in_changes_between_members_as_percent_of_their_mean_size": 7.3}, "HSE06 against r²SCAN+rVV10": {"on_each_member's_sign": {"agree": 5, "disagree": 0, "too_close_to_tell": 1}, "on_each_pair's_order": {"agree": 9, "disagree": 0, "too_close_to_tell": 6}, "mean_difference": 0.0183, "mean_absolute_difference_as_percent_of_the_mean_size": 10.9, "mean_absolute_difference_in_changes_between_members_as_percent_of_their_mean_size": 19.7}}}, {"quantity": "the mean energy of HF(g) → HF(surface, split or whole), with the RPA, in eV", "methods_and_checks": ["r²SCAN+rVV10, as for the other mean energy. The RPA is exact exchange and the random-phase approximation's correlation on PBEsol's orbitals, in the DFT code, as single points without spin on the r²SCAN+rVV10 structures, and rSE adds renormalised single excitations. The slabs have one shifted k-point, or 2×2 where that needed a large correction, and 10 Å or more of vacuum, and the response a cutoff of 200 eV, with the DFT code's own corrections for the mesh and that cutoff. A 2×2 mesh moved three such energies by at most 2%, and six with large corrections by 1 to 22% (about 0.02 eV at most). 400 eV moved three on Si(100) by about 1%. These values haven't been checked against measurements."], "members": [{"member": "0.9 per nm², or 1/6 for each (1×1) cell of the unreconstructed face", "r²SCAN+rVV10": -1.94, "RPA": -1.72, "RPA+rSE": -1.75}, {"member": "1.9 per nm², or 1/3 for each (1×1) cell of the unreconstructed face", "r²SCAN+rVV10": -1.94, "RPA": -1.72, "RPA+rSE": -1.74}, {"member": "2.8 per nm², or 1/2 for each (1×1) cell of the unreconstructed face", "r²SCAN+rVV10": -1.9, "RPA": -1.67, "RPA+rSE": -1.72}, {"member": "3.7 per nm², or 2/3 for each (1×1) cell of the unreconstructed face", "r²SCAN+rVV10": -1.79, "RPA": -1.55, "RPA+rSE": -1.62}, {"member": "5.6 per nm², or 1 for each (1×1) cell of the unreconstructed face", "r²SCAN+rVV10": -1.68, "RPA": -1.42, "RPA+rSE": -1.53}, {"member": "8.4 per nm², or 3/2 for each (1×1) cell of the unreconstructed face", "r²SCAN+rVV10": -1.36, "RPA": -1.13, "RPA+rSE": -1.23}], "agreement": {"margin": 0.03, "all methods": {"on_each_member's_sign": {"agree": 6, "disagree": 0}, "on_each_pair's_order": {"agree": 12, "disagree": 0, "too_close_to_tell": 3}}, "RPA against r²SCAN+rVV10": {"on_each_member's_sign": {"agree": 6, "disagree": 0}, "on_each_pair's_order": {"agree": 14, "disagree": 0, "too_close_to_tell": 1}, "mean_difference": 0.233, "mean_absolute_difference_as_percent_of_the_mean_size": 13.2, "mean_absolute_difference_in_changes_between_members_as_percent_of_their_mean_size": 6.9}, "RPA+rSE against r²SCAN+rVV10": {"on_each_member's_sign": {"agree": 6, "disagree": 0}, "on_each_pair's_order": {"agree": 12, "disagree": 0, "too_close_to_tell": 3}, "mean_difference": 0.17, "mean_absolute_difference_as_percent_of_the_mean_size": 9.6, "mean_absolute_difference_in_changes_between_members_as_percent_of_their_mean_size": 12.7}}}, {"quantity": "the energy to take off H₂O(g), in eV", "methods_and_checks": ["r²SCAN+rVV10. Each value is one local removal from the lowest structure that a search found, with ligands from within 5 Å. What stays behind was only relaxed, so a value is an upper bound, and can jump by several eV between members with the atom that was within reach and how well its hole heals. All the methods share those structures, so their agreement doesn't make such a jump a trend in etching. None has been checked against a measurement. RPBE, rev-vdW-DF2 and HSE06 are single points on the r²SCAN+rVV10 structures and lattice, and of those only rev-vdW-DF2 has dispersion. The cell keeps the untreated lattice, so a modified layer can be strained. Energies have no zero-point, thermal or spin–orbit terms, and none is a barrier."], "members": [{"member": "1.9 per nm², or 1/3 for each (1×1) cell of the unreconstructed face", "note": "Bonds cut: 3 Ge–O and 2 O–H. It had none of its 2 ligands, and took 2 from other atoms. With the rest in its lowest known form it would be 2.20 eV in r²SCAN+rVV10.", "r²SCAN+rVV10": 3.9, "RPBE": 2.85, "rev-vdW-DF2": 3.51, "HSE06": 3.58}, {"member": "2.8 per nm², or 1/2 for each (1×1) cell of the unreconstructed face", "note": "Bonds cut: 2 Ge–O and 2 O–H. It had none of its 2 ligands, and took 2 from other atoms.", "r²SCAN+rVV10": 3.5, "RPBE": 2.23, "rev-vdW-DF2": 3.07, "HSE06": 3.06}, {"member": "3.7 per nm², or 2/3 for each (1×1) cell of the unreconstructed face", "note": "Bonds cut: 3 Ge–O and 2 O–H. It had none of its 2 ligands, and took 2 from other atoms.", "r²SCAN+rVV10": 3.33, "RPBE": 2.38, "rev-vdW-DF2": 3.07, "HSE06": 2.94}, {"member": "5.6 per nm², or 1 for each (1×1) cell of the unreconstructed face", "note": "Bonds cut: 2 Ge–O and 1 O–H. It had 1 of its 2 ligands, and took 1 from other atoms.", "r²SCAN+rVV10": 3.68, "RPBE": 2.48, "rev-vdW-DF2": 3.3, "HSE06": 3.24}, {"member": "8.4 per nm², or 3/2 for each (1×1) cell of the unreconstructed face", "note": "Bonds cut: 2 Ge–O and 1 F–H. It had 1 of its 2 ligands, and took 1 from other atoms.", "r²SCAN+rVV10": 1.0, "RPBE": 0.4, "rev-vdW-DF2": 0.89, "HSE06": 0.81}], "agreement": {"margin": 0.03, "all methods": {"on_each_member's_sign": {"agree": 5, "disagree": 0}, "on_each_pair's_order": {"agree": 9, "disagree": 1}}, "RPBE against r²SCAN+rVV10": {"on_each_member's_sign": {"agree": 5, "disagree": 0}, "on_each_pair's_order": {"agree": 9, "disagree": 1}, "mean_difference": -1.01, "mean_absolute_difference_as_percent_of_the_mean_size": 32.9, "mean_absolute_difference_in_changes_between_members_as_percent_of_their_mean_size": 25.9}, "rev-vdW-DF2 against r²SCAN+rVV10": {"on_each_member's_sign": {"agree": 5, "disagree": 0}, "on_each_pair's_order": {"agree": 9, "disagree": 0, "too_close_to_tell": 1}, "mean_difference": -0.314, "mean_absolute_difference_as_percent_of_the_mean_size": 10.2, "mean_absolute_difference_in_changes_between_members_as_percent_of_their_mean_size": 12.5}, "HSE06 against r²SCAN+rVV10": {"on_each_member's_sign": {"agree": 5, "disagree": 0}, "on_each_pair's_order": {"agree": 10, "disagree": 0}, "mean_difference": -0.356, "mean_absolute_difference_as_percent_of_the_mean_size": 11.6, "mean_absolute_difference_in_changes_between_members_as_percent_of_their_mean_size": 10.1}}}, {"quantity": "the energy to take off GeF₄(g), in eV", "methods_and_checks": ["r²SCAN+rVV10. Each value is one local removal from the lowest structure that a search found, with ligands from within 5 Å. What stays behind was only relaxed, so a value is an upper bound, and can jump by several eV between members with the atom that was within reach and how well its hole heals. All the methods share those structures, so their agreement doesn't make such a jump a trend in etching. None has been checked against a measurement. RPBE, rev-vdW-DF2 and HSE06 are single points on the r²SCAN+rVV10 structures and lattice, and of those only rev-vdW-DF2 has dispersion. The cell keeps the untreated lattice, so a modified layer can be strained. Energies have no zero-point, thermal or spin–orbit terms, and none is a barrier."], "members": [{"member": "3.7 per nm², or 2/3 for each (1×1) cell of the unreconstructed face", "note": "Bonds cut: 6 Ge–O and 4 Ge–F. It had none of its 4 ligands, and took 4 from other atoms.", "r²SCAN+rVV10": 6.23, "RPBE": 2.96, "rev-vdW-DF2": 5.15, "HSE06": 5.01}, {"member": "5.6 per nm², or 1 for each (1×1) cell of the unreconstructed face", "note": "Bonds cut: 6 Ge–O and 4 Ge–F. It had none of its 4 ligands, and took 4 from other atoms.", "r²SCAN+rVV10": 5.33, "RPBE": 1.94, "rev-vdW-DF2": 4.32, "HSE06": 3.98}, {"member": "8.4 per nm², or 3/2 for each (1×1) cell of the unreconstructed face", "note": "Bonds cut: 5 Ge–O, 2 F–H and 1 Ge–F. It had 1 of its 4 ligands, and took 3 from other atoms.", "r²SCAN+rVV10": 3.33, "RPBE": 0.67, "rev-vdW-DF2": 2.59, "HSE06": 2.34}], "agreement": {"margin": 0.03, "all methods": {"on_each_member's_sign": {"agree": 3, "disagree": 0}, "on_each_pair's_order": {"agree": 3, "disagree": 0}}, "RPBE against r²SCAN+rVV10": {"on_each_member's_sign": {"agree": 3, "disagree": 0}, "on_each_pair's_order": {"agree": 3, "disagree": 0}, "mean_difference": -3.11, "mean_absolute_difference_as_percent_of_the_mean_size": 62.6, "mean_absolute_difference_in_changes_between_members_as_percent_of_their_mean_size": 25.2}, "rev-vdW-DF2 against r²SCAN+rVV10": {"on_each_member's_sign": {"agree": 3, "disagree": 0}, "on_each_pair's_order": {"agree": 3, "disagree": 0}, "mean_difference": -0.943, "mean_absolute_difference_as_percent_of_the_mean_size": 19.0, "mean_absolute_difference_in_changes_between_members_as_percent_of_their_mean_size": 11.7}, "HSE06 against r²SCAN+rVV10": {"on_each_member's_sign": {"agree": 3, "disagree": 0}, "on_each_pair's_order": {"agree": 3, "disagree": 0}, "mean_difference": -1.19, "mean_absolute_difference_as_percent_of_the_mean_size": 23.9, "mean_absolute_difference_in_changes_between_members_as_percent_of_their_mean_size": 12.4}}}]}